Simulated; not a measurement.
{"material": "amorphous Si₇₀Al₁₈Y₁₂ oxide", "family": "silicate, aluminate and oxynitride glasses", "design": {"Al": 18, "Mg": 0, "Sr": 0, "La": 0, "Y": 12, "Sc": 0, "Ta": 0, "Ti": 0, "nitrogen": 0}, "nominal_atomic_percent": {"Si": 24.56, "Al": 6.32, "Y": 4.21, "O": 64.91}, "method": "One small cell of this glass, which a learned potential quenched from the melt. r²SCAN in the DFT code relaxed the atoms without spin, in a cell whose volume the potential had set, and HSE06 was run on the result. A gap lies between a cell's highest filled and lowest empty levels at Γ, so tail and defect states count. The formation energy is from the elements' crystals and O₂ and N₂ molecules, with no correction. The quench is many orders of magnitude faster than any real melt's, and the glass has no hydrogen or pores, so a deposited film may be denser or lighter. This composition may crystallise or unmix when it is really melted.", "check_against_measurements": "None of these values has been checked against measurements.", "atoms_in_the_cell": {"Al": 6, "O": 53, "Si": 19, "Y": 4}, "shows_crystalline_order": false, "formation_energy_ev_per_atom": -3.062, "r2scan_gap_ev": 4.835, "hse06_gap_ev": 5.94, "relaxation": {"converged": true, "steps": 7, "energy_change_ev": -0.081, "largest_force_left_ev_per_angstrom": 0.027}, "structure_from_the_learned_potential": {"cubic_cell_side_angstrom": 10.558, "positions_angstrom": {"Al": [[5.87, 0.039, 10.277], [1.684, 10.03, 2.301], [7.763, 9.84, 3.187], [6.802, 5.643, 10.261], [1.77, 1.734, 7.28], [2.163, 4.151, 2.208]], "O": [[0.41, 7.928, 8.159], [3.5, 2.304, 0.678], [3.869, 1.706, 3.261], [9.754, 9.314, 6.273], [4.359, 10.448, 9.328], [0.3, 0.276, 1.45], [2.508, 0.129, 7.547], [5.139, 3.617, 7.372], [8.461, 2.936, 8.487], [1.517, 0.503, 3.788], [8.423, 8.237, 3.128], [5.079, 6.361, 3.706], [4.649, 8.393, 5.314], [5.652, 5.805, 8.881], [1.612, 8.354, 2.605], [10.399, 4.621, 8.811], [9.396, 8.923, 0.232], [7.768, 4.352, 0.397], [8.329, 0.754, 7.175], [3.039, 8.185, 8.711], [8.652, 0.311, 4.48], [8.437, 8.679, 8.386], [5.564, 0.839, 1.212], [1.407, 3.674, 0.597], [8.21, 5.914, 4.54], [9.204, 6.761, 6.758], [5.167, 0.376, 5.963], [8.426, 0.261, 1.873], [1.39, 5.716, 2.309], [2.564, 2.35, 8.759], [10.536, 6.923, 4.051], [6.974, 5.394, 6.732], [6.105, 9.879, 3.63], [1.478, 6.872, 10.335], [0.189, 2.332, 7.32], [8.128, 6.767, 10.109], [4.463, 6.011, 6.363], [9.113, 0.796, 9.875], [2.619, 2.044, 5.736], [9.293, 4.224, 6.34], [1.607, 9.671, 9.839], [8.936, 5.797, 2.141], [3.366, 4.562, 9.77], [3.173, 10.401, 1.56], [2.625, 6.772, 4.524], [1.573, 2.986, 3.408], [5.567, 6.093, 0.987], [6.733, 9.087, 10.346], [6.587, 1.138, 9.063], [7.138, 9.264, 5.919], [6.562, 4.434, 2.731], [3.856, 4.566, 2.249], [8.997, 3.223, 2.495]], "Si": [[2.492, 1.799, 4.14], [1.444, 8.107, 9.337], [4.076, 1.154, 1.7], [8.152, 1.381, 8.667], [1.46, 6.966, 3.376], [2.668, 3.184, 10.154], [5.689, 9.651, 5.174], [5.236, 5.339, 2.455], [8.099, 8.366, 9.934], [8.014, 4.375, 2.01], [9.588, 8.157, 7.385], [8.416, 5.552, 6.089], [9.803, 3.564, 7.761], [9.028, 6.808, 3.472], [8.444, 10.241, 5.989], [5.51, 5.161, 7.323], [4.199, 6.874, 4.989], [9.463, 10.489, 0.658], [2.944, 9.885, 8.853]], "Y": [[3.823, 6.471, 10.131], [10.037, 1.581, 3.193], [4.737, 1.585, 7.586], [10.401, 5.381, 0.209]]}}, "structure_relaxed_by_dft": {"cubic_cell_side_angstrom": 10.558, "positions_angstrom": {"Al": [[5.875, 0.061, 10.285], [1.693, 10.032, 2.322], [7.751, 9.84, 3.185], [6.813, 5.655, 10.256], [1.787, 1.751, 7.272], [2.153, 4.167, 2.222]], "O": [[0.402, 7.906, 8.169], [3.447, 2.305, 0.701], [3.869, 1.713, 3.266], [9.749, 9.264, 6.256], [4.357, 10.464, 9.349], [0.302, 0.292, 1.467], [2.564, 0.156, 7.525], [5.103, 3.622, 7.409], [8.478, 2.905, 8.463], [1.515, 0.519, 3.799], [8.425, 8.244, 3.121], [5.114, 6.347, 3.722], [4.632, 8.391, 5.299], [5.651, 5.827, 8.877], [1.592, 8.35, 2.593], [10.414, 4.58, 8.796], [9.399, 8.915, 0.272], [7.804, 4.374, 0.386], [8.336, 0.711, 7.17], [3.045, 8.199, 8.702], [8.659, 0.289, 4.489], [8.458, 8.728, 8.411], [5.558, 0.887, 1.2], [1.391, 3.719, 0.596], [8.194, 5.942, 4.558], [9.153, 6.733, 6.843], [5.193, 0.358, 5.946], [8.43, 0.274, 1.881], [1.363, 5.723, 2.318], [2.519, 2.368, 8.776], [10.53, 6.931, 4.074], [6.961, 5.342, 6.73], [6.088, 9.862, 3.612], [1.498, 6.895, 10.338], [0.185, 2.309, 7.261], [8.134, 6.783, 10.102], [4.454, 6.006, 6.357], [9.112, 0.763, 9.875], [2.639, 2.071, 5.735], [9.303, 4.221, 6.324], [1.592, 9.691, 9.788], [8.926, 5.808, 2.151], [3.378, 4.561, 9.78], [3.184, 10.39, 1.575], [2.637, 6.761, 4.494], [1.571, 2.994, 3.414], [5.58, 6.095, 0.989], [6.745, 9.11, 10.382], [6.599, 1.123, 9.048], [7.146, 9.224, 5.877], [6.561, 4.414, 2.713], [3.841, 4.612, 2.233], [9.009, 3.232, 2.484]], "Si": [[2.495, 1.815, 4.143], [1.453, 8.118, 9.322], [4.069, 1.164, 1.712], [8.164, 1.347, 8.656], [1.443, 6.968, 3.381], [2.646, 3.195, 10.163], [5.693, 9.625, 5.155], [5.245, 5.34, 2.46], [8.109, 8.384, 9.952], [8.021, 4.376, 2.002], [9.574, 8.142, 7.398], [8.4, 5.54, 6.097], [9.807, 3.538, 7.732], [9.024, 6.818, 3.482], [8.442, 10.194, 5.982], [5.488, 5.155, 7.322], [4.203, 6.868, 4.979], [9.472, 10.489, 0.675], [2.952, 9.899, 8.844]], "Y": [[3.829, 6.459, 10.149], [10.031, 1.582, 3.228], [4.754, 1.564, 7.56], [10.402, 5.381, 0.171]]}}, "run_times": ["a learned potential's quench at 7 K/ps in LAMMPS, 4 melts to a run, 4 runs (399 atoms): 3,795 to 3,845 s each on 4 vCPUs (AMD EPYC).", "a learned potential's quench of 6 small cells in LAMMPS (80 atoms): 238 s on 4 vCPUs (AMD EPYC).", "r²SCAN relaxation, 6 runs (77 to 82 atoms): 35 to 85 s each on 16 vCPUs (AMD EPYC, Intel Xeon).", "r²SCAN single point, 6 runs (77 to 82 atoms): 7 to 32 s each on 16 vCPUs (AMD EPYC, Intel Xeon).", "HSE06 single point, 6 runs (77 to 82 atoms): 24 to 56 s each on 16 vCPUs (AMD EPYC)."]}